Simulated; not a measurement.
{"series": "In in conducting borides, oxides and phosphides, between the sites", "what_changes": "the host", "about": "These values are gathered from the members' own records, and the series may have further members that aren't given here. A pair of members is compared in the methods that have both. The methods disagree on it if two put it in opposite orders, each by more than any stated margin, and it's otherwise too close to tell if one is within that margin. Signs are counted likewise. A percentage is null where the mean size is within the margin. Agreement between methods doesn't show that they're right.", "quantities": [{"quantity": "the solution energy from the guest's element, in eV", "methods_and_checks": [{"for": ["TiB₂", "ZrB₂", "NbB₂", "MoP", "TaB₂", "IrO₂"], "about": "Calculated in the DFT code at 0 K, at r²SCAN's structures, which began from a learned potential's search. The other methods are single points. These solution energies haven't been checked against measurements."}, {"for": ["RuO₂"], "about": "The other methods are single points. These solution energies haven't been checked against measurements."}], "members": [{"member": "TiB₂", "note": "In its lowest form the guest has taken a host atom's site, and pushed that atom out. Its own record lists a doubt.", "r²SCAN": 13.73, "PBEsol": 13.35, "RPBE": 13.39, "optB86b-vdW": 13.34}, {"member": "ZrB₂", "note": "In its lowest form the guest has taken a host atom's site, and pushed that atom out. Its own record lists a doubt.", "r²SCAN": 11.42, "PBEsol": 11.46, "RPBE": 11.39, "optB86b-vdW": 11.31}, {"member": "NbB₂", "note": "In its lowest form the guest has taken a host atom's site, and pushed that atom out. Its own record lists a doubt.", "r²SCAN": 12.11, "PBEsol": 12.22, "RPBE": 12.03, "optB86b-vdW": 11.95}, {"member": "MoP", "note": "In its lowest form the guest has taken a host atom's site, and pushed that atom out.", "r²SCAN": 7.84, "PBEsol": 7.71, "RPBE": 7.59, "optB86b-vdW": 7.64}, {"member": "RuO₂"}, {"member": "TaB₂", "note": "In its lowest form the guest has taken a host atom's site, and pushed that atom out. Its own record lists a doubt.", "r²SCAN": 12.61, "PBEsol": 12.62, "RPBE": 12.27, "optB86b-vdW": 12.29}, {"member": "IrO₂", "r²SCAN": 4.07, "PBEsol": 4.73, "RPBE": 4.54, "optB86b-vdW": 4.51}]}, {"quantity": "the migration barrier as an interstitial, along the easiest direction, in eV", "methods_and_checks": [{"for": ["TiB₂", "ZrB₂", "NbB₂", "MoP", "TaB₂", "IrO₂"], "about": "Calculated in the DFT code at 0 K, at r²SCAN's structures, which began from a learned potential's search. The other methods are single points. Interstitials' barriers in compounds haven't been checked against measurements."}, {"for": ["RuO₂"], "about": "The other methods are single points. Interstitials' barriers in compounds haven't been checked against measurements."}], "members": [{"member": "TiB₂", "note": "In its lowest form the guest has taken a host atom's site, and pushed that atom out. Its own record lists a doubt.", "r²SCAN": 3.56, "PBEsol": 3.59, "RPBE": 3.43, "optB86b-vdW": 3.43}, {"member": "ZrB₂", "note": "In its lowest form the guest has taken a host atom's site, and pushed that atom out. Its own record lists a doubt.", "r²SCAN": 4.02, "PBEsol": 4.2, "RPBE": 3.82, "optB86b-vdW": 4.08}, {"member": "NbB₂", "note": "In its lowest form the guest has taken a host atom's site, and pushed that atom out. Its own record lists a doubt.", "r²SCAN": 2.56, "PBEsol": 2.37, "RPBE": 2.35, "optB86b-vdW": 2.45}, {"member": "MoP", "note": "In its lowest form the guest has taken a host atom's site, and pushed that atom out.", "r²SCAN": 2.14, "PBEsol": 2.26, "RPBE": 2.26, "optB86b-vdW": 2.21}, {"member": "RuO₂"}, {"member": "TaB₂", "note": "In its lowest form the guest has taken a host atom's site, and pushed that atom out. Its own record lists a doubt.", "r²SCAN": 2.3, "PBEsol": 2.38, "RPBE": 2.1, "optB86b-vdW": 2.24}, {"member": "IrO₂", "note": "Its own record lists a doubt.", "r²SCAN": 0.08, "PBEsol": 0.01, "RPBE": 0.02, "optB86b-vdW": 0.01}]}]}